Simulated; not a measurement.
{"property": "how strain changes a point defect's energies", "host": "monoclinic ZrO2", "formula": "ZrO2", "defect": "Ga on a site of Zr paired with La on a site of Zr", "symbol": "Ga_Zr–La_Zr", "method": "Plane-wave PAW DFT, in a supercell of 144 sites with one k-point away from Γ, Gaussian smearing of 0.01 eV and no symmetry, at 0 K and without vibrations, dispersion or spin–orbit coupling. Each charge starts from its own lowest site, structure and spin, which a search of many sites, rebonded shapes and random moves had found in r²SCAN and HSE06, without strain and with an older build. HSE06 relaxed the atoms to 0.005 eV/Å without strain, and to 0.01 at each strain of the series. DD-r²SCAN and r²SCAN each moved the atoms again, without strain. Each method has its own lattice and elastic constants, and its cutoff's middle is 510 eV in HSE06, 570 eV in DD-r²SCAN and 570 eV in r²SCAN. DD-r²SCAN is a dielectric-dependent global hybrid on r²SCAN, whose 20.6% of exact exchange is the inverse of r²SCAN's optical permittivity. Each relaxed cell was searched for lower electronic states. A strained one starts from the unstrained structure and magnetic order, so another form may come lower under strain. Dipoles come from the stress less the perfect supercell's, averaged over the defect's own symmetry. Charged formation energies have Kumagai and Oba's correction, with r²SCAN's static permittivity and its slope in the strain. Their dipoles take the band edge's own slope, in place of the program's estimated offset.", "known_error": "Against measurements, and as a share of their mean size, HSE06 missed the volumes of 12 dopants in Si, Ge, GaAs and diamond by 20% on average, the pressure shifts of 16 levels in Si, Ge, GaAs and InP by 19%, and the traceless dipoles of 6 defects in Si and diamond by 26%, with every clear sign right. Most of those levels' shifts are largely the band's own. No other host was checked, and so no oxide or nitride.", "definitions": "Strain and stress are positive in tension. The conventional cell's a lies along x and its b in the plane of x and y, and tensors are listed as xx, yy, zz, yz, xz and xy. The elastic dipole is minus the formation energy's slope in the strain, with the atoms' chemical potentials fixed. The relaxation volume is that energy's slope in the pressure, where 1 Å³ is 6.24 meV/GPa. It's the crystal's change of volume at a fixed number of sites. An atom's listed neighbours are only its nearest, and may leave out bonds that are over about a tenth longer. A charged defect's values depend on where its electrons go, and have the Fermi level tied to the valence band's top unless they name the conduction band. Where a strain splits either edge, dipoles and slopes take its mean, while the series takes the highest valence state and the lowest conduction one. Under biaxial strain the crystal is a film on the named plane with a free face, and under uniaxial stress a bar along the named direction with free sides, both by linear elasticity. The values hold only for the printed form and its copies under the host's symmetry. Any form on an unlike site or along an unlike bond wasn't strained, though it can lie close in energy and have slopes of the other sign.", "notes": ["By the search it can also take the charge 0 and +1, at which it wasn't strained."], "host_crystal": {"space_group": "P2_1/c", "a_b_c_Å": {"HSE06": [5.15, 5.197, 5.323], "DD-r²SCAN": [5.135, 5.199, 5.305], "r²SCAN": [5.153, 5.225, 5.33]}, "β_in_HSE06_degrees": 99.6, "volume_per_atom_Å3": {"HSE06": 11.71, "DD-r²SCAN": 11.65, "r²SCAN": 11.8}, "bulk_modulus_GPa": {"HSE06": 203, "DD-r²SCAN": 185, "r²SCAN": 176}, "elastic_constants_in_HSE06_GPa": {"C11": 344, "C12": 177, "C13": 107, "C15": 45, "C22": 393, "C23": 170, "C25": -6, "C33": 293, "C35": 1, "C44": 87, "C46": -10, "C55": 92, "C66": 130}, "band_gap_eV": {"HSE06": 5.3, "DD-r²SCAN": 6.02, "r²SCAN": 4.15}, "gap_under_pressure_meV_per_GPa": {"HSE06": -3.6, "DD-r²SCAN": 1.9, "r²SCAN": 0.8}, "dipole_to_add_per_unit_charge_for_the_conduction_band_in_HSE06_eV": [0.1, 3.7, -3.5, 0.0, -2.1, 0.0]}, "states": [{"charge": -2, "net_spin_μB": 0, "structure_in_HSE06": {"point_group_within_0.1_Å": "1", "in_words": "One Ga has 6 O at 1.89 to 2.19 Å, and lies 0.24 Å from a site of Zr, which in the perfect crystal has 7 neighbours at a mean 2.15 Å. One La has 7 O at 2.26 to 2.51 Å, and lies 0.27 Å from a site of Zr, which in the perfect crystal has 7 neighbours at a mean 2.15 Å. The host's other largest moves are O by 0.47 Å and O by 0.47 Å.", "nearest_atoms_Å": ["Ga 1.32 -1.30 -0.24", "La -1.32 1.30 0.24", "O 0.61 0.15 0.73", "O -0.34 -2.26 -0.44", "O 2.09 -2.46 1.25", "O 0.57 -0.43 -1.95", "O 2.47 -2.68 -1.32", "O 2.95 -0.07 -1.04", "O -0.28 3.17 -0.46", "O -2.33 -0.17 -1.24", "O -0.63 2.16 2.34", "O -2.73 -0.20 1.58", "O -2.68 2.57 -1.44", "O -3.13 2.62 1.37", "O 2.85 0.12 1.82"]}, "Bader_charges_and_volumes_in_HSE06": "Ga +2.04 e and 7.4 Å³; La +2.18 e and 16.6 Å³; the perfect host's O -1.36 e and 12.7 Å³; the perfect host's Zr +2.73 e and 9.8 Å³", "elastic_dipole_eV": {"HSE06": [21.3, 9.3, 10.5, -0.3, 5.7, 7.1], "DD-r²SCAN": [22.3, 8.4, 12.6, -0.4, 5.8, 7.4], "r²SCAN": [21.4, 8.1, 11.9, -0.3, 5.8, 7.0]}, "relaxation_volume_Å3": {"HSE06": 10.7, "DD-r²SCAN": 13.1, "r²SCAN": 13.0}, "relaxation_volume_with_the_Fermi_level_at_the_conduction_band_Å3": {"HSE06": 11.9, "DD-r²SCAN": 12.5, "r²SCAN": 12.8}, "slopes_of_the_formation_energy": {"meV_per_%_of_biaxial_strain": {"(0 0 1)": {"HSE06": -182, "DD-r²SCAN": -159, "r²SCAN": -153}}, "meV_per_%_of_strain_under_uniaxial_stress": {"[1 0 0]": {"HSE06": -133, "DD-r²SCAN": -150, "r²SCAN": -141}}}}], "agreement_of_the_methods": "Each of the defect's volumes and slopes has 3 methods. Of the 4 that aren't close to zero, they agree on every sign, and their range is a median 14% of the largest size.", "series_in_HSE06": {"hydrostatic_pressure": {"volume_change_%": [-1.5, 0.0, 1.5], "pressure_GPa": [2.91, 0.0, -3.05], "band_gap_eV": [5.294, 5.296, 5.311], "charge_-2": {"change_in_formation_energy_meV": [219, 0, -195], "mean_distance_from_Ga_to_its_5_nearest_O_Å": [1.99, 2.003, 2.018], "mean_distance_from_La_to_its_7_nearest_O_Å": [2.377, 2.386, 2.396]}}, "biaxial_strain_on_(0 0 1)": {"strain_%": [-2.0, -1.0, 0.0, 1.0, 2.0], "stress_GPa": [-8.19, -4.09, 0.0, 3.97, 7.74], "volume_change_per_unit_strain": 1.05, "band_gap_eV": [5.553, 5.396, 5.296, 5.226, 5.17], "rise_of_the_valence_top_beyond_its_mean_slope_meV": [-42, -12, 0, -10, -36], "charge_-2": {"change_in_formation_energy_meV": [375, 190, 0, -175, -340], "mean_distance_from_Ga_to_its_5_nearest_O_Å": [2.003, 2.0, 2.003, 2.008, 2.016], "mean_distance_from_La_to_its_7_nearest_O_Å": [2.375, 2.38, 2.386, 2.393, 2.401]}}, "uniaxial_stress_along_[1 0 0]": {"strain_%": [-1.0, 0.0, 1.0], "stress_GPa": [-2.3, 0.0, 2.43], "volume_change_per_unit_strain": 0.47, "band_gap_eV": [5.296, 5.296, 5.285], "charge_-2": {"change_in_formation_energy_meV": [132, 0, -134], "mean_distance_from_Ga_to_its_5_nearest_O_Å": [2.002, 2.003, 2.003], "mean_distance_from_La_to_its_7_nearest_O_Å": [2.384, 2.386, 2.389]}}}, "run_times": ["HSE06 relaxation and search for lower states of the perfect supercell, in the DFT code (144 atoms): 37 s on one H200.", "HSE06 relaxation and search for lower states, in the DFT code (144 atoms): 35 s on one H100.", "HSE06 relaxations and searches for lower states under strain of the perfect supercell, in the DFT code, 2 runs (144 atoms): 54 to 107 s each on one H100.", "HSE06 relaxations and searches for lower states under strain of the perfect supercell, in the DFT code (144 atoms): 51 s on one H200.", "HSE06 relaxations and searches for lower states under strain, in the DFT code (144 atoms): 236 s on one H100.", "DD-r²SCAN relaxation and search for lower states of the perfect supercell, in the DFT code (144 atoms): 49 s on one H200.", "DD-r²SCAN relaxation and search for lower states, in the DFT code (144 atoms): 53 s on one H100.", "r²SCAN relaxation and search for lower states of the perfect supercell, in the DFT code (144 atoms): 147 s on 8 vCPUs (AMD EPYC).", "r²SCAN relaxation and search for lower states, in the DFT code (144 atoms): 270 s on 8 vCPUs (AMD EPYC 9755)."]}